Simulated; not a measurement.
{"material": "Fm-3m NbN(100) on R-3c CaCO₃(21-34)", "family": "metals on semiconductors and insulators", "design": {"substrate": "CaCO3", "film": "NbN", "fit": 1}, "method": "One abrupt interface between two stoichiometric slabs in vacuum, at 0 K, with the film strained to the substrate. Indices are on the axes of each space group's standard setting. Each crystal was relaxed beforehand in r²SCAN+rVV10 in VASP. The learned potential PET-MAD ranked its faces and endings, and with D3 chose the arrangement, and but for magnetic metals and some other magnets set the film's thinning and inner displacements and each slab's far face, which DFT holds as they are. r²SCAN+rVV10 in our DFT code (PAW, 480 eV, dipole correction) relaxed up to 6 Å on each side of the interface, and the same atoms of each slab alone, for up to three pairs of endings. The values are those of the pair with the highest work of separation less the cost of its two cuts, which is the potential's less what the bare slabs gain in DFT. Band edges are those of the unstrained bulk crystals in HSE06, plus any spin–orbit shift from r²SCAN in VASP, lined up by the atoms' potentials in each slab's middle, and followed to the interface along any field there.", "check_against_measurements": {"summary": "The barriers were compared with published measurements on 249 pairs, whatever face was measured and with a pair's two barriers related by its measured gap, and were 0.45 eV off for electrons and 0.53 for holes (root mean square), with the largest misses on wide gaps. Their differences between two substrates under one metal beat predicting none, though for electrons only narrowly without the gaps of over 5 eV, but those between two metals on one substrate didn't: they were 0.44 eV off against 0.38, though 70% of those measured at 0.2 eV or more had the right sign. The works were compared with those of 62 pairs, mostly from liquid drops on ceramics or glass and then raised by 28% (the median by which the solid metals' calculated surface energies exceed their liquids' measured surface tensions), and were 0.76 J/m² too high on average, most of all on nitrides, SiC and diamond, and their differences were worse than predicting none (1.04 against 0.54 J/m²). The dipole is unchecked. Where two metals' barriers were calculated to differ by 0.65 eV or more, the measured difference was typically a third of that, so a ranking of metals is the calculation's, and may not hold in real contacts. The 25 electron barriers that were calculated at 0.6 eV or less, with 1.5 eV or more for holes, were 0.5 eV too low on average. About a fifth of the library was added after this comparison: most of its magnets, ordered alloys and semimetals, every crystal of over 24 atoms, and those with Pr, Nd or a noble gas. Eleven electron barriers with those metals, seven of them Cr's, were then 0.77 eV off, or 0.43 without Cr on BN, which was 2.2 eV too low. Three more were stopped unfinished.", "properties": {"electron barrier": {"bar": "missed, with an error in a change of substrate of 0.63 eV, against a bar of 0.40 and 1.31 for predicting no change", "least_change_taken_as_resolved": "0.65 eV"}, "hole barrier": {"bar": "missed, with an error in a change of substrate of 0.80 eV, against a bar of 0.40 and 1.71 for predicting no change", "least_change_taken_as_resolved": "0.8 eV"}}, "failed": {"a barrier's change between two metals on one substrate": "an error of 0.44 eV, against a bar of 0.40 and 0.38 for predicting no change", "work of separation": "an error in a change of 1.04 J/m², against a bar of 0.45 and 0.54 for predicting no change"}}, "known_limit": "Against measurements of liquid metals on crystals with a gap, this method's works of separation did worse than predicting no change. They are those of ideal, clean faces, and can be many times the measured ones, above all on diamond, SiC and nitrides. Our DFT code often warns that a k-mesh, which is shifted off Γ, lacks the crystal's symmetry. For 107 bulk crystals with that warning, the HSE06 gaps were within 0.1 eV of VASP's. Its effect on the slabs is untested.", "warnings": ["Nothing tests how far the two crystals would react in time, or whether this interface could be grown. Other faces, endings or oxygen contents can give very different values."], "caution": "Some of these results are doubtful; see the notes after them.", "substrate": {"formula": "CaCO3", "space_group": "R-3c", "lattice_lengths_A": [5.006, 5.006, 16.782], "face": "(21-34)", "cells_in_the_ending": 1, "outer_planes_before_relaxing": "O, O at 0.4 Å, O at 0.8 Å, Ca₂C₂ at 1.2 Å", "on_the_relaxed_bare_face": "each element's outermost atom lies at a depth of 0.0 Å for O, 0.6 Å for C and 0.6 Å for Ca", "hse06_gap_eV": 7.13, "r2scan_rvv10_gap_without_spin_orbit_coupling_eV": 5.76, "spin_orbit_coupling_included": false, "bare_ionisation_energy_eV": 7.48, "bare_electron_affinity_eV": 0.34}, "film": {"formula": "NbN", "space_group": "Fm-3m", "lattice_lengths_A": [4.404, 4.404, 4.404], "face": "(100)", "cells_in_the_ending": 1, "outer_planes_before_relaxing": "NbN, NbN at 2.2 Å", "on_the_relaxed_bare_face": "each element's outermost atom lies at a depth of 0.0 Å for N and 0.4 Å for Nb", "note": "The lattice lengths are the unstrained crystal's, and the bare levels the strained film's.", "bare_work_function_eV": 2.95}, "fit": "8 cells of NbN(100) on 1 of CaCO₃(21-34), with [01-1] along [01-1-1], in 79.5 Å² and 216 atoms; the film is strained by +4.7% and −2.0% in the plane and −0.1% along its normal", "values": {"electron_barrier_eV": 2.01, "hole_barrier_eV": 5.12, "work_of_separation_J_per_m2": 1.09, "shortest_distance_across_A": 2.19, "interface_dipole_eV": 0.59}, "standard_errors": {}, "definitions": {"electron_barrier_eV": "The substrate's conduction edge less the Fermi level.", "hole_barrier_eV": "The Fermi level less the substrate's valence edge.", "work_of_separation_J_per_m2": "The energy to part the interface into two relaxed slabs, with the film still strained.", "shortest_distance_across_A": "The shortest distance between an atom of the substrate and one of the film.", "interface_dipole_eV": "How far joining raises the film's levels against the substrate's, from where a common vacuum level puts them."}, "search": ["the learned potential PET-MAD, with D3's dispersion, relaxed 32 placings, and has a work of separation of 1.10 J/m² for this one", "CaCO₃ ends, before relaxing and in one cell of its face, in O, O at 0.4 Å, O at 0.8 Å, Ca₂C₂ at 1.2 Å", "NbN ends, before relaxing and in one cell of its face, in NbN, NbN at 2.2 Å"], "other_endings": [], "bonding": "shortest distance across 2.19 Å (Nb–O, the film's atom first); contacts within 1.17 times their covalent radii and 0.7 Å of both atoms' shortest: Nb–O 6.3 per nm² at 2.19–2.59 Å, N–Ca 3.8 per nm² at 2.35–2.85 Å, Nb–Ca 1.3 per nm² at 3.14 Å", "structure": {"cell_A": [[6.297, 0.0, 0.0], [-2.316, 12.633, 0.0], [0.0, 0.0, 44.8]], "symbols": "O O O Ca Ca C C O O O O O O Ca Ca C C O O O O O O Ca Ca C C O O O O O O Ca Ca C C O O O O O O Ca Ca C C O O O O O O Ca Ca C C O O O O O O Ca Ca C C O O O O O O Ca Ca C C O O O O O O Ca Ca C C O O O O O O Ca Ca C C O O O O O O Ca Ca C C O O O O O O Ca Ca C C O O O Nb N Nb N Nb N Nb N Nb N Nb N Nb N Nb N Nb N Nb N Nb N Nb N Nb N Nb N Nb N Nb N Nb N Nb N Nb N Nb N Nb N Nb N Nb N Nb N Nb N Nb N Nb N Nb N Nb N Nb N Nb N Nb N Nb N Nb N Nb N Nb N Nb N Nb N Nb N Nb N Nb N Nb N Nb N Nb N Nb N Nb N Nb N Nb N", "substrate_atoms": 120, "positions_from_the_learned_potential_A": [[-0.44, 5.56, 7.58], [3.1, 11.66, 7.31], [5.56, 1.21, 6.88], [4.72, 3.16, 7.84], [3.46, 9.51, 8.13], [4.79, 6.1, 8.06], [5.29, 0.25, 7.62], [2.55, 2.55, 8.04], [3.79, 5.34, 8.26], [1.78, 7.77, 8.68], [4.7, 7.37, 8.37], [1.34, 9.91, 8.93], [4.81, 0.53, 8.84], [0.55, 11.99, 9.27], [1.6, 5.5, 9.08], [2.13, 2.4, 9.22], [1.16, 8.7, 9.32], [-1.48, 10.79, 9.55], [1.65, 1.25, 9.61], [5.45, 3.27, 9.99], [2.13, 3.39, 10.06], [-0.32, 5.36, 10.48], [0.52, 8.44, 10.4], [4.8, 7.34, 10.76], [5.95, 1.09, 10.76], [4.21, 10.6, 10.65], [5.4, 4.26, 10.81], [2.72, 6.34, 11.12], [3.64, 9.44, 10.81], [1.01, 11.52, 11.5], [4.13, 11.48, 11.57], [3.88, 1.05, 11.87], [4.87, 4.13, 11.97], [2.8, 3.11, 12.26], [1.66, 9.39, 12.26], [2.23, 6.23, 12.29], [1.05, 12.56, 12.27], [0.77, 2.0, 12.63], [1.73, 5.12, 12.68], [-0.9, 7.2, 13.02], [2.24, 7.26, 13.07], [-0.39, 9.34, 13.42], [0.57, 12.46, 13.46], [-1.48, 11.38, 13.81], [-0.33, 5.06, 13.81], [0.25, 1.9, 13.81], [-0.9, 8.22, 13.81], [2.76, 10.3, 14.16], [6.04, 0.79, 14.2], [3.4, 2.86, 14.55], [0.25, 2.93, 14.6], [3.91, 5.01, 14.94], [-1.42, 8.13, 14.99], [2.82, 7.05, 15.34], [3.98, 0.73, 15.34], [2.24, 10.2, 15.34], [3.4, 3.89, 15.34], [0.77, 5.97, 15.68], [1.73, 9.09, 15.73], [-0.9, 11.17, 16.08], [2.24, 11.23, 16.12], [1.92, 0.67, 16.47], [2.89, 3.79, 16.52], [0.83, 2.71, 16.86], [-0.33, 9.03, 16.86], [0.25, 5.87, 16.86], [-0.9, 12.19, 16.86], [5.07, 1.63, 17.21], [-0.26, 4.75, 17.26], [3.4, 6.83, 17.6], [0.25, 6.9, 17.65], [3.91, 8.97, 18.0], [-1.42, 12.09, 18.04], [2.82, 11.01, 18.39], [3.98, 4.7, 18.39], [4.56, 1.54, 18.39], [3.4, 7.86, 18.39], [0.77, 9.93, 18.73], [4.05, 0.42, 18.78], [1.41, 2.5, 19.13], [4.56, 2.56, 19.18], [1.92, 4.64, 19.52], [2.88, 7.76, 19.56], [0.86, 6.65, 19.84], [2.0, 0.39, 19.87], [0.26, 9.84, 19.89], [1.43, 3.52, 19.92], [5.11, 5.65, 20.25], [-0.11, 8.69, 20.36], [3.21, 10.79, 20.8], [0.13, 10.87, 20.64], [-0.01, 0.24, 21.14], [0.96, 3.43, 21.12], [5.17, 2.3, 21.36], [4.06, 8.61, 21.3], [4.57, 5.48, 21.4], [3.36, 11.82, 21.55], [3.11, 1.32, 21.85], [4.08, 4.33, 21.72], [1.4, 6.37, 22.92], [4.51, 6.46, 22.23], [2.19, 8.45, 22.67], [2.86, 11.81, 22.74], [0.97, 10.44, 22.69], [2.22, 4.09, 23.11], [2.46, 0.99, 22.9], [1.62, 7.56, 23.38], [-1.09, 9.43, 23.11], [-0.09, 12.38, 23.19], [5.3, 2.41, 23.82], [1.92, 1.87, 23.67], [0.23, 4.17, 24.5], [1.12, 7.89, 24.53], [-0.69, 6.39, 24.25], [0.22, 0.22, 24.29], [-1.64, 9.43, 24.26], [5.38, 3.57, 24.32], [4.37, 8.29, 24.8], [-1.9, 10.55, 24.83], [4.31, 4.27, 24.6], [-0.39, 9.35, 37.65], [4.23, 7.77, 37.92], [4.24, 7.79, 35.73], [-0.37, 9.37, 35.55], [-0.39, 9.35, 33.4], [4.23, 7.78, 33.4], [4.35, 7.96, 31.28], [-0.27, 9.56, 31.26], [-0.54, 9.31, 29.09], [4.22, 7.76, 29.11], [4.15, 7.84, 26.95], [-0.38, 9.42, 26.98], [2.75, 9.35, 37.65], [1.08, 7.77, 37.92], [1.09, 7.79, 35.73], [2.78, 9.37, 35.55], [2.76, 9.35, 33.4], [1.09, 7.78, 33.4], [0.93, 7.76, 31.25], [2.61, 9.29, 31.19], [2.86, 9.44, 28.99], [1.06, 7.8, 28.99], [1.28, 7.84, 26.89], [2.63, 9.42, 26.79], [-0.19, 12.51, 37.65], [-1.86, 10.93, 37.92], [-1.85, 10.95, 35.73], [-0.16, 12.53, 35.55], [-0.18, 12.51, 33.4], [-1.85, 10.94, 33.4], [4.28, 10.85, 31.23], [-0.34, 12.43, 31.23], [2.24, 0.02, 29.05], [-1.78, 11.07, 29.08], [4.23, 10.81, 26.97], [-0.22, 12.59, 26.75], [2.96, 12.51, 37.65], [1.29, 10.93, 37.92], [1.3, 10.95, 35.73], [2.98, 12.53, 35.55], [2.96, 12.51, 33.4], [1.29, 10.94, 33.4], [1.41, 11.12, 31.25], [5.41, 0.05, 31.22], [2.85, 12.43, 29.01], [1.17, 10.83, 29.08], [1.26, 11.11, 27.04], [2.95, 12.55, 26.69], [2.34, 3.03, 37.65], [0.67, 1.46, 37.92], [0.68, 1.47, 35.73], [2.36, 3.06, 35.55], [2.34, 3.03, 33.4], [0.67, 1.46, 33.4], [0.8, 1.63, 31.24], [2.49, 3.21, 31.24], [2.21, 2.99, 29.05], [0.52, 1.36, 29.07], [0.86, 1.64, 27.07], [2.38, 3.1, 26.82], [5.49, 3.03, 37.65], [3.82, 1.46, 37.92], [3.83, 1.47, 35.73], [5.51, 3.06, 35.55], [5.49, 3.03, 33.4], [3.82, 1.46, 33.4], [3.67, 1.37, 31.24], [5.37, 2.94, 31.25], [5.62, 3.2, 29.07], [3.93, 1.61, 29.06], [3.75, 1.39, 27.03], [5.47, 2.99, 26.91], [2.55, 6.19, 37.65], [0.88, 4.62, 37.92], [0.89, 4.63, 35.73], [2.57, 6.22, 35.55], [2.55, 6.19, 33.4], [0.88, 4.62, 33.4], [0.76, 4.54, 31.23], [2.57, 6.26, 31.21], [2.65, 6.29, 28.88], [0.99, 4.78, 29.03], [0.72, 4.53, 26.94], [2.54, 6.18, 26.67], [-0.6, 6.19, 37.65], [4.02, 4.62, 37.92], [4.03, 4.63, 35.73], [-0.58, 6.22, 35.55], [-0.6, 6.19, 33.4], [4.03, 4.62, 33.4], [4.19, 4.74, 31.23], [-0.58, 6.25, 31.13], [-0.74, 6.08, 28.88], [3.9, 4.54, 29.05], [4.07, 4.7, 26.91], [-0.58, 6.28, 26.68]], "relaxed_positions_A": [[-0.44, 5.56, 7.58], [3.1, 11.66, 7.31], [5.56, 1.21, 6.88], [4.72, 3.16, 7.84], [3.46, 9.51, 8.13], [4.79, 6.1, 8.06], [5.29, 0.25, 7.62], [2.55, 2.55, 8.04], [3.79, 5.34, 8.26], [1.78, 7.77, 8.68], [4.7, 7.37, 8.37], [1.34, 9.91, 8.93], [4.81, 0.53, 8.84], [0.55, 11.99, 9.27], [1.6, 5.5, 9.08], [2.13, 2.4, 9.22], [1.16, 8.7, 9.32], [-1.48, 10.79, 9.55], [1.65, 1.25, 9.61], [5.45, 3.27, 9.99], [2.13, 3.39, 10.06], [-0.32, 5.36, 10.48], [0.52, 8.44, 10.4], [4.8, 7.34, 10.76], [5.95, 1.09, 10.76], [4.21, 10.6, 10.65], [5.4, 4.26, 10.81], [2.72, 6.34, 11.12], [3.64, 9.44, 10.81], [1.01, 11.52, 11.5], [4.13, 11.48, 11.57], [3.88, 1.05, 11.87], [4.87, 4.13, 11.97], [2.8, 3.11, 12.26], [1.66, 9.39, 12.26], [2.23, 6.23, 12.29], [1.05, 12.56, 12.27], [0.77, 2.0, 12.63], [1.73, 5.12, 12.68], [-0.9, 7.2, 13.02], [2.24, 7.26, 13.07], [-0.39, 9.34, 13.42], [0.57, 12.46, 13.46], [-1.48, 11.38, 13.81], [-0.33, 5.06, 13.81], [0.25, 1.9, 13.81], [-0.9, 8.22, 13.81], [2.76, 10.3, 14.16], [6.04, 0.79, 14.2], [3.4, 2.86, 14.55], [0.25, 2.93, 14.6], [3.91, 5.01, 14.94], [-1.42, 8.13, 14.99], [2.82, 7.05, 15.34], [3.98, 0.73, 15.34], [2.24, 10.2, 15.34], [3.4, 3.89, 15.34], [0.77, 5.97, 15.68], [1.73, 9.09, 15.73], [-0.9, 11.17, 16.08], [2.24, 11.23, 16.12], [1.92, 0.67, 16.47], [2.89, 3.79, 16.52], [0.83, 2.71, 16.86], [-0.33, 9.03, 16.86], [0.25, 5.87, 16.86], [-0.9, 12.19, 16.86], [5.07, 1.63, 17.21], [-0.26, 4.75, 17.26], [3.4, 6.83, 17.6], [0.25, 6.9, 17.65], [3.91, 8.97, 18.0], [-1.42, 12.09, 18.04], [2.82, 11.01, 18.39], [3.98, 4.7, 18.39], [4.56, 1.54, 18.39], [3.4, 7.86, 18.39], [0.77, 9.93, 18.73], [4.05, 0.42, 18.78], [1.41, 2.5, 19.13], [4.56, 2.56, 19.18], [1.92, 4.64, 19.52], [2.84, 7.77, 19.54], [0.86, 6.65, 20.01], [2.0, 0.34, 19.95], [0.29, 9.81, 19.92], [1.41, 3.53, 19.92], [5.07, 5.67, 20.21], [-0.22, 8.69, 20.28], [3.4, 10.9, 20.65], [0.31, 10.81, 20.72], [-0.02, 0.36, 21.16], [0.89, 3.46, 21.1], [5.1, 2.36, 21.4], [4.0, 8.7, 21.25], [4.43, 5.52, 21.32], [3.37, 11.89, 21.47], [3.04, 1.38, 21.83], [3.94, 4.37, 21.62], [1.14, 6.44, 22.64], [4.28, 6.52, 22.12], [1.98, 8.49, 22.3], [2.76, 11.81, 22.59], [0.88, 10.46, 22.98], [2.12, 4.19, 23.16], [2.36, 1.05, 22.88], [1.38, 7.65, 23.06], [-1.24, 9.54, 23.05], [-0.18, 12.45, 23.16], [5.19, 2.53, 23.76], [1.81, 1.95, 23.62], [0.1, 4.33, 24.38], [0.91, 8.06, 24.19], [-0.9, 6.52, 24.15], [0.08, 0.29, 24.29], [-1.9, 9.52, 24.15], [5.25, 3.71, 24.23], [4.05, 8.38, 24.63], [-2.19, 10.63, 24.7], [4.17, 4.41, 24.47], [-0.7, 9.52, 37.53], [3.92, 7.94, 37.81], [3.94, 7.96, 35.62], [-0.68, 9.54, 35.44], [-0.7, 9.52, 33.29], [3.93, 7.95, 33.28], [4.09, 8.13, 31.14], [-0.56, 9.68, 31.13], [-0.85, 9.46, 28.98], [3.92, 7.85, 28.98], [3.78, 7.98, 26.8], [-0.76, 9.49, 26.88], [2.45, 9.52, 37.53], [0.78, 7.94, 37.81], [0.79, 7.96, 35.62], [2.47, 9.54, 35.44], [2.45, 9.52, 33.29], [0.78, 7.95, 33.28], [0.66, 7.89, 31.17], [2.34, 9.43, 31.07], [2.54, 9.56, 28.86], [0.76, 7.96, 28.88], [0.91, 7.92, 26.78], [2.27, 9.55, 26.61], [-0.49, 12.68, 37.53], [-2.16, 11.1, 37.81], [-2.15, 11.12, 35.62], [-0.47, 12.7, 35.44], [-0.49, 12.68, 33.29], [-2.16, 11.1, 33.28], [4.01, 11.01, 31.16], [-0.61, 12.57, 31.09], [1.93, 0.18, 28.9], [-2.07, 11.21, 28.97], [3.9, 10.93, 26.87], [-0.55, 12.71, 26.58], [2.66, 12.68, 37.53], [0.98, 11.1, 37.81], [1.0, 11.12, 35.62], [2.68, 12.7, 35.44], [2.66, 12.68, 33.29], [0.99, 11.1, 33.28], [1.14, 11.27, 31.17], [5.1, 0.16, 31.05], [2.59, 12.6, 28.82], [0.89, 11.0, 28.96], [0.99, 11.28, 26.91], [2.69, 12.7, 26.49], [2.03, 3.2, 37.53], [0.36, 1.63, 37.81], [0.37, 1.64, 35.62], [2.05, 3.23, 35.44], [2.03, 3.2, 33.29], [0.36, 1.63, 33.28], [0.52, 1.75, 31.14], [2.18, 3.32, 31.08], [1.98, 3.15, 28.9], [0.23, 1.54, 28.97], [0.63, 1.86, 26.95], [2.22, 3.28, 26.66], [5.18, 3.2, 37.53], [3.51, 1.63, 37.81], [3.52, 1.64, 35.62], [5.2, 3.23, 35.44], [5.18, 3.2, 33.29], [3.51, 1.63, 33.28], [3.39, 1.5, 31.15], [5.1, 3.08, 31.14], [5.33, 3.36, 29.01], [3.65, 1.77, 28.94], [3.48, 1.54, 26.89], [5.29, 3.23, 26.81], [2.24, 6.36, 37.53], [0.57, 4.78, 37.81], [0.58, 4.8, 35.62], [2.26, 6.38, 35.44], [2.24, 6.36, 33.29], [0.57, 4.79, 33.28], [0.49, 4.69, 31.13], [2.26, 6.38, 31.09], [2.29, 6.43, 28.7], [0.71, 4.91, 28.96], [0.68, 4.83, 26.82], [2.31, 6.31, 26.39], [-0.91, 6.36, 37.53], [3.72, 4.78, 37.81], [3.73, 4.8, 35.62], [-0.89, 6.38, 35.44], [-0.91, 6.36, 33.29], [3.72, 4.79, 33.28], [3.9, 4.89, 31.16], [-0.89, 6.4, 30.98], [-0.96, 6.24, 28.7], [3.64, 4.74, 28.93], [3.9, 4.87, 26.8], [-0.83, 6.48, 26.5]], "largest_force_eV_per_A": 0.072}, "notes_on_the_results": {"warnings": ["The joined cell has rearranged, moving an atom of O in CaCO₃ by 2.1 Å, and another search could end elsewhere.", "Alone, the slab of CaCO₃ has rearranged, moving an atom of O by 2.1 Å, much as in the joined cell. Its bare levels are that slab's, and the work is measured against it."]}, "run_times": ["structure search with the learned potential PET-MAD and D3 (216 atoms): 761 s on 16 vCPUs (Intel Xeon).", "r²SCAN+rVV10 potentials and edges of a bulk crystal in our DFT code (10 atoms): 12 s on 16 vCPUs (Intel Xeon).", "HSE06 band edges of a bulk crystal in our DFT code (10 atoms): 6 s on 16 vCPUs (AMD EPYC).", "r²SCAN+rVV10 relaxation of a slab in our DFT code, 4 runs (96 to 216 atoms): 144 to 2,985 s each on 16 vCPUs (AMD EPYC, Intel Xeon).", "r²SCAN+rVV10 single point of a slab in our DFT code (216 atoms): 303 s on 60 vCPUs (AMD EPYC).", "r²SCAN+rVV10 single point of a slab in our DFT code, 2 runs (96 to 120 atoms): 106 to 133 s each on 16 vCPUs (AMD EPYC)."]}